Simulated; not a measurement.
{"material": "P4/mbm V₃B₂(110) on R-3m RbNdS₂(10-14)", "family": "metals on semiconductors and insulators", "design": {"substrate": "RbNdS2", "film": "V3B2", "fit": 1}, "method": "One abrupt interface between two stoichiometric slabs in vacuum, at 0 K, with the film strained to the substrate. Indices are on the axes of each space group's standard setting. Each crystal was relaxed beforehand in r²SCAN+rVV10 in VASP. The learned potential PET-MAD ranked its faces and endings, and with D3 chose the arrangement, and but for magnetic metals and some other magnets set the film's thinning and inner displacements and each slab's far face, which DFT holds as they are. r²SCAN+rVV10 in our DFT code (PAW, 480 eV, dipole correction) relaxed up to 6 Å on each side of the interface, and the same atoms of each slab alone, for up to three pairs of endings. The values are those of the pair with the highest work of separation less the cost of its two cuts, which is the potential's less what the bare slabs gain in DFT. Band edges are those of the unstrained bulk crystals in HSE06, plus any spin–orbit shift from r²SCAN in VASP, lined up by the atoms' potentials in each slab's middle, and followed to the interface along any field there.", "check_against_measurements": {"summary": "The barriers were compared with published measurements on 249 pairs, whatever face was measured and with a pair's two barriers related by its measured gap, and were 0.45 eV off for electrons and 0.53 for holes (root mean square), with the largest misses on wide gaps. Their differences between two substrates under one metal beat predicting none, though for electrons only narrowly without the gaps of over 5 eV, but those between two metals on one substrate didn't: they were 0.44 eV off against 0.38, though 70% of those measured at 0.2 eV or more had the right sign. The works were compared with those of 62 pairs, mostly from liquid drops on ceramics or glass and then raised by 28% (the median by which the solid metals' calculated surface energies exceed their liquids' measured surface tensions), and were 0.76 J/m² too high on average, most of all on nitrides, SiC and diamond, and their differences were worse than predicting none (1.04 against 0.54 J/m²). The dipole is unchecked. Where two metals' barriers were calculated to differ by 0.65 eV or more, the measured difference was typically a third of that, so a ranking of metals is the calculation's, and may not hold in real contacts. The 25 electron barriers that were calculated at 0.6 eV or less, with 1.5 eV or more for holes, were 0.5 eV too low on average. About a fifth of the library was added after this comparison: most of its magnets, ordered alloys and semimetals, every crystal of over 24 atoms, and those with Pr, Nd or a noble gas. Eleven electron barriers with those metals, seven of them Cr's, were then 0.77 eV off, or 0.43 without Cr on BN, which was 2.2 eV too low. Three more were stopped unfinished.", "properties": {"electron barrier": {"bar": "missed, with an error in a change of substrate of 0.63 eV, against a bar of 0.40 and 1.31 for predicting no change", "least_change_taken_as_resolved": "0.65 eV"}, "hole barrier": {"bar": "missed, with an error in a change of substrate of 0.80 eV, against a bar of 0.40 and 1.71 for predicting no change", "least_change_taken_as_resolved": "0.8 eV"}}, "failed": {"a barrier's change between two metals on one substrate": "an error of 0.44 eV, against a bar of 0.40 and 0.38 for predicting no change", "work of separation": "an error in a change of 1.04 J/m², against a bar of 0.45 and 0.54 for predicting no change"}}, "known_limit": "Against measurements of liquid metals on crystals with a gap, this method's works of separation did worse than predicting no change. They are those of ideal, clean faces, and can be many times the measured ones, above all on diamond, SiC and nitrides.", "warnings": ["The 4f electrons of Nd are held in the core, as for a trivalent atom, by pslibrary's PAW files with an added f projector that was set by agreement with VASP.", "In real RbNdS₂, 4f levels can lie inside this gap, which may then be narrower, and neither code has them.", "Nothing tests how far the two crystals would react in time, or whether this interface could be grown. Other faces, endings or oxygen contents can give very different values."], "caution": "Some of these results are doubtful; see the notes after them.", "substrate": {"formula": "RbNdS2", "space_group": "R-3m", "lattice_lengths_A": [4.196, 4.196, 22.913], "face": "(10-14)", "cells_in_the_ending": 1, "outer_planes_before_relaxing": "RbNdS, S at 0.4 Å", "on_the_relaxed_bare_face": "each element's outermost atom lies at a depth of 0.0 Å for Rb, 0.0 Å for S and 0.4 Å for Nd", "hse06_gap_eV": 3.08, "r2scan_rvv10_gap_without_spin_orbit_coupling_eV": 2.53, "spin_orbit_coupling_included": true, "bare_ionisation_energy_eV": 5.21, "bare_electron_affinity_eV": 2.14}, "film": {"formula": "V3B2", "space_group": "P4/mbm", "lattice_lengths_A": [5.698, 5.698, 3.003], "face": "(110)", "cells_in_the_ending": 1, "outer_planes_before_relaxing": "V, V₂ at 0.6 Å, V at 1.2 Å, B at 1.7 Å", "on_the_relaxed_bare_face": "each element's outermost atom lies at a depth of 0.0 Å for V and 1.6 Å for B", "note": "The lattice lengths are the unstrained crystal's, and the bare levels the strained film's.", "bare_work_function_eV": 4.89}, "fit": "3 cells of V₃B₂(110) on 2 of RbNdS₂(10-14), with [1-10] along [1-210], in 75.9 Å² and 138 atoms; the film is strained by +4.1% and +0.4% in the plane and −1.0% along its normal", "values": {"electron_barrier_eV": 0.19, "hole_barrier_eV": 2.89, "work_of_separation_J_per_m2": 1.61, "shortest_distance_across_A": 2.35, "interface_dipole_eV": 2.57}, "standard_errors": {"electron_barrier_eV": 0.2, "hole_barrier_eV": 0.2, "interface_dipole_eV": 0.2}, "definitions": {"electron_barrier_eV": "The substrate's conduction edge less the Fermi level.", "hole_barrier_eV": "The Fermi level less the substrate's valence edge.", "work_of_separation_J_per_m2": "The energy to part the interface into two relaxed slabs, with the film still strained.", "shortest_distance_across_A": "The shortest distance between an atom of the substrate and one of the film.", "interface_dipole_eV": "How far joining raises the film's levels against the substrate's, from where a common vacuum level puts them.", "standard_errors": "Rough allowances for tied endings, a field in a slab, charge in r²SCAN's bands or a semimetal's gap on the k-mesh. They aren't statistical, and leave out the method's own error."}, "search": ["the learned potential PET-MAD, with D3's dispersion, relaxed 30 placings of 3 pairs of endings, and has a work of separation of 1.81 J/m² for this one", "RbNdS₂ ends, before relaxing and in one cell of its face, in RbNdS, S at 0.4 Å", "V₃B₂ ends, before relaxing and in one cell of its face, in V, V₂ at 0.6 Å, V at 1.2 Å, B at 1.7 Å", "the potential has no spin, and was given La in place of Nd"], "other_endings": ["in the same DFT with V₃B₂ ending in V, V at 0.6 Å, B at 1.1 Å, V₂B₂ at 2.0 Å (the cut goes through a plane of V₂, and leaves it partly filled, with V), which ranks 0.19 J/m² behind: electron barrier 0.20 eV, hole barrier 2.88 eV, dipole +1.61 eV and work of separation 1.49 J/m², with a bare work function of 3.94 eV for V₃B₂ and V–S nearest across (its joined cell's furthest atom, of S, moved 1.26 Å; less sure, for charge in r²SCAN's own bands and a rearranged joined cell)", "in the same DFT with V₃B₂ ending in B, V₂B₂ at 0.9 Å, B at 1.8 Å, V at 2.3 Å, which ranks 0.34 J/m² behind: electron barrier 0.81 eV, hole barrier 2.26 eV, dipole +2.35 eV and work of separation 1.27 J/m², with a bare work function of 5.30 eV for V₃B₂ and B–S nearest across (its joined cell's furthest atom, of S, moved 0.91 Å)"], "bonding": "shortest distance across 2.35 Å (V–S, the film's atom first); contacts within 1.17 times their covalent radii and 0.7 Å of both atoms' shortest: V–S 13.2 per nm² at 2.35–2.70 Å, V–Nd 2.6 per nm² at 2.80–3.05 Å, V–Rb 2.6 per nm² at 3.06–3.57 Å", "structure": {"cell_A": [[8.392, 0.0, 0.0], [0.0, 9.045, 0.0], [0.0, 0.0, 43.2]], "symbols": "S Rb Nd S S Rb Nd S S Rb Nd S S Rb Nd S S Rb Nd S S Rb Nd S S Rb Nd S S Rb Nd S S Rb Nd S S Rb Nd S S Rb Nd S S Rb Nd S B V V B B B V V V V B V V B B B V V V V B V V B B B V V V V B V V B B B V V V V B V V B B B V V V V B V V B B B V V V V B V V B B B V V V V B V V B B B V V V V B V V B B B V V V V", "substrate_atoms": 48, "positions_from_the_learned_potential_A": [[0.0, 1.72, 7.1], [2.1, 8.16, 7.11], [2.1, 3.55, 7.41], [4.2, 5.56, 7.46], [2.1, 3.72, 10.21], [4.2, 1.15, 10.36], [4.19, 5.73, 10.34], [2.1, 7.67, 10.54], [0.0, 5.79, 13.28], [2.1, 3.21, 13.49], [2.1, 7.73, 13.49], [4.2, 0.62, 13.69], [2.1, 7.74, 16.35], [4.2, 5.15, 16.55], [4.2, 0.63, 16.55], [2.1, 2.57, 16.76], [8.37, 0.69, 19.41], [2.16, 7.12, 19.58], [2.11, 2.65, 19.72], [4.22, 4.56, 20.11], [1.94, 2.46, 22.68], [0.13, 8.84, 22.26], [4.13, 4.31, 23.13], [1.98, 6.66, 23.84], [4.2, 1.72, 7.1], [6.3, 8.16, 7.11], [6.29, 3.55, 7.41], [0.0, 5.56, 7.46], [6.29, 3.72, 10.21], [0.0, 1.15, 10.36], [8.39, 5.73, 10.34], [6.29, 7.67, 10.54], [4.2, 5.79, 13.28], [6.29, 3.21, 13.49], [6.29, 7.73, 13.49], [8.39, 0.62, 13.69], [6.29, 7.74, 16.35], [8.39, 5.15, 16.55], [8.39, 0.63, 16.55], [6.29, 2.57, 16.76], [4.21, 0.67, 19.52], [6.24, 7.13, 19.67], [6.29, 2.64, 19.62], [8.37, 4.64, 19.83], [6.58, 2.31, 23.21], [4.03, 0.06, 22.68], [8.36, 4.59, 22.7], [6.14, 6.69, 23.43], [7.8, 2.23, 36.1], [0.85, 3.74, 35.42], [6.36, 3.74, 35.42], [2.69, 2.23, 35.29], [4.53, 2.23, 35.29], [7.8, 2.23, 34.43], [3.6, 3.74, 34.07], [5.72, 2.23, 33.42], [1.49, 2.23, 33.42], [7.8, 3.74, 32.82], [3.6, 2.23, 32.32], [5.11, 3.74, 31.43], [2.1, 3.74, 31.43], [6.87, 2.23, 31.42], [0.34, 2.23, 31.42], [3.61, 2.23, 30.55], [7.8, 3.74, 30.02], [1.51, 2.22, 29.44], [5.69, 2.23, 29.45], [3.6, 3.74, 28.87], [7.8, 2.22, 28.36], [0.91, 3.73, 27.47], [6.29, 3.74, 27.48], [2.66, 2.23, 27.41], [4.53, 2.22, 27.46], [7.79, 2.22, 26.6], [3.63, 3.73, 26.13], [5.64, 2.19, 25.44], [1.58, 2.27, 25.18], [7.66, 3.68, 25.07], [7.8, 5.24, 36.1], [0.85, 6.75, 35.42], [6.36, 6.75, 35.42], [2.69, 5.24, 35.29], [4.53, 5.24, 35.29], [7.8, 5.24, 34.43], [3.6, 6.75, 34.07], [5.72, 5.24, 33.42], [1.49, 5.24, 33.42], [7.8, 6.75, 32.82], [3.6, 5.24, 32.32], [5.11, 6.75, 31.43], [2.1, 6.75, 31.43], [6.87, 5.24, 31.42], [0.34, 5.24, 31.42], [3.61, 5.24, 30.55], [7.8, 6.75, 30.02], [1.52, 5.24, 29.45], [5.7, 5.24, 29.45], [3.61, 6.75, 28.86], [7.8, 5.24, 28.37], [0.93, 6.76, 27.46], [6.31, 6.75, 27.46], [2.68, 5.25, 27.44], [4.54, 5.26, 27.43], [7.81, 5.24, 26.61], [3.59, 6.73, 26.04], [5.79, 5.33, 25.44], [1.46, 5.15, 25.51], [7.91, 6.76, 25.05], [7.8, 8.26, 36.1], [0.85, 0.72, 35.42], [6.36, 0.72, 35.42], [2.69, 8.26, 35.29], [4.53, 8.26, 35.29], [7.8, 8.26, 34.43], [3.6, 0.72, 34.07], [5.72, 8.26, 33.42], [1.49, 8.26, 33.42], [7.8, 0.72, 32.82], [3.6, 8.26, 32.32], [5.11, 0.72, 31.43], [2.1, 0.72, 31.43], [6.87, 8.26, 31.42], [0.34, 8.26, 31.42], [3.61, 8.26, 30.55], [7.8, 0.72, 30.02], [1.51, 8.26, 29.44], [5.7, 8.25, 29.44], [3.6, 0.72, 28.87], [7.81, 8.27, 28.35], [0.92, 0.73, 27.43], [6.28, 0.71, 27.47], [2.68, 8.25, 27.42], [4.54, 8.25, 27.41], [7.8, 8.28, 26.57], [3.61, 0.73, 26.13], [5.79, 8.22, 25.37], [1.49, 8.34, 25.45], [7.66, 0.79, 25.02]], "relaxed_positions_A": [[0.0, 1.72, 7.1], [2.1, 8.16, 7.11], [2.1, 3.55, 7.41], [4.2, 5.56, 7.46], [2.1, 3.72, 10.21], [4.2, 1.15, 10.36], [4.19, 5.73, 10.34], [2.1, 7.67, 10.54], [0.0, 5.79, 13.28], [2.1, 3.21, 13.49], [2.1, 7.73, 13.49], [4.2, 0.62, 13.69], [2.1, 7.74, 16.35], [4.2, 5.15, 16.55], [4.2, 0.63, 16.55], [2.1, 2.57, 16.76], [8.35, 0.69, 19.32], [2.13, 7.1, 19.62], [2.09, 2.62, 19.7], [4.2, 4.49, 20.07], [1.89, 2.41, 22.52], [-0.07, 8.85, 22.18], [4.04, 4.17, 23.14], [1.67, 6.62, 23.67], [4.2, 1.72, 7.1], [6.3, 8.16, 7.11], [6.29, 3.55, 7.41], [0.0, 5.56, 7.46], [6.29, 3.72, 10.21], [0.0, 1.15, 10.36], [8.39, 5.73, 10.34], [6.29, 7.67, 10.54], [4.2, 5.79, 13.28], [6.29, 3.21, 13.49], [6.29, 7.73, 13.49], [8.39, 0.62, 13.69], [6.29, 7.74, 16.35], [8.39, 5.15, 16.55], [8.39, 0.63, 16.55], [6.29, 2.57, 16.76], [4.21, 0.67, 19.43], [6.2, 7.09, 19.68], [6.26, 2.62, 19.53], [8.34, 4.57, 19.73], [6.61, 2.4, 23.23], [4.0, 0.02, 22.62], [8.42, 4.54, 22.56], [5.99, 6.57, 23.49], [7.85, 2.19, 36.12], [0.89, 3.7, 35.44], [6.4, 3.7, 35.44], [2.73, 2.19, 35.31], [4.57, 2.19, 35.31], [7.84, 2.19, 34.44], [3.65, 3.69, 34.08], [5.76, 2.19, 33.43], [1.53, 2.19, 33.44], [7.84, 3.7, 32.83], [3.65, 2.19, 32.34], [5.15, 3.7, 31.44], [2.15, 3.7, 31.44], [6.92, 2.19, 31.43], [0.38, 2.19, 31.43], [3.65, 2.19, 30.57], [7.85, 3.7, 30.03], [1.55, 2.19, 29.45], [5.74, 2.19, 29.46], [3.64, 3.7, 28.88], [7.84, 2.18, 28.36], [0.96, 3.69, 27.48], [6.34, 3.69, 27.51], [2.7, 2.18, 27.42], [4.57, 2.18, 27.45], [7.85, 2.17, 26.6], [3.66, 3.72, 26.13], [5.66, 2.19, 25.43], [1.59, 2.26, 25.21], [7.69, 3.65, 25.11], [7.85, 5.2, 36.12], [0.89, 6.71, 35.44], [6.4, 6.71, 35.44], [2.73, 5.2, 35.31], [4.57, 5.2, 35.31], [7.84, 5.2, 34.44], [3.65, 6.71, 34.08], [5.76, 5.2, 33.43], [1.53, 5.2, 33.44], [7.84, 6.71, 32.83], [3.65, 5.2, 32.34], [5.15, 6.71, 31.44], [2.15, 6.71, 31.44], [6.92, 5.2, 31.43], [0.38, 5.2, 31.43], [3.65, 5.2, 30.57], [7.85, 6.71, 30.03], [1.56, 5.21, 29.45], [5.74, 5.21, 29.46], [3.65, 6.71, 28.86], [7.85, 5.21, 28.38], [0.96, 6.72, 27.46], [6.35, 6.72, 27.46], [2.71, 5.21, 27.44], [4.59, 5.21, 27.45], [7.85, 5.2, 26.62], [3.66, 6.7, 26.08], [5.81, 5.23, 25.46], [1.5, 5.11, 25.47], [7.9, 6.69, 25.02], [7.85, 8.22, 36.12], [0.89, 0.68, 35.44], [6.4, 0.68, 35.44], [2.73, 8.22, 35.31], [4.57, 8.22, 35.31], [7.84, 8.22, 34.44], [3.65, 0.68, 34.08], [5.76, 8.22, 33.43], [1.53, 8.22, 33.44], [7.84, 0.68, 32.83], [3.65, 8.22, 32.34], [5.15, 0.68, 31.44], [2.15, 0.68, 31.44], [6.92, 8.22, 31.43], [0.38, 8.22, 31.43], [3.65, 8.22, 30.57], [7.85, 0.68, 30.02], [1.56, 8.22, 29.44], [5.74, 8.22, 29.45], [3.64, 0.68, 28.87], [7.85, 8.22, 28.35], [0.95, 0.68, 27.44], [6.33, 0.67, 27.47], [2.72, 8.21, 27.42], [4.59, 8.22, 27.42], [7.85, 8.23, 26.57], [3.65, 0.67, 26.11], [5.82, 8.2, 25.39], [1.51, 8.26, 25.43], [7.72, 0.74, 25.03]], "largest_force_eV_per_A": 0.067}, "notes_on_the_results": {"warnings": ["The Fermi level has reached r²SCAN's own conduction band, whose carriers hold it back, so the barriers are less sure. The edges are read just behind the relaxed atoms."]}, "run_times": ["structure search with the learned potential PET-MAD and D3 (138 atoms): 371 s on 16 vCPUs (AMD EPYC).", "r²SCAN+rVV10 potentials and edges of a bulk crystal in our DFT code (4 atoms): 6 s on 16 vCPUs (AMD EPYC).", "HSE06 band edges of a bulk crystal in our DFT code (4 atoms): 14 s on 16 vCPUs (AMD EPYC).", "r²SCAN+rVV10 relaxation of a slab in our DFT code, 7 runs (48 to 138 atoms): 52 to 775 s each on 16 vCPUs (AMD EPYC, Intel Xeon).", "r²SCAN+rVV10 single point of a slab in our DFT code, 7 runs (48 to 138 atoms): 27 to 485 s each on 16 vCPUs (AMD EPYC)."]}